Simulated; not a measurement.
{"formula": "YMn4Si2", "space_group": "P4_2/mnm", "property": "magnetocrystalline anisotropy and orbital moments", "method": {"name": "r²SCAN with spin–orbit coupling, in the projected form, by second variation, summed by tetrahedra, without the spins' canting", "program": "dft", "known_error": "On 20 ferromagnetic metals in our tests, given their measured structures and orders, it had the measured easy direction for 16 and the anisotropy constant within a factor of two for 10, but another order can reverse its sign. r²SCAN has no unique form for spins that can tilt. On 60 random magnets with small cells, in the DFT code but with smearing, older PAW data and coarser k-meshes, the spin–orbit part in its multicollinear form, which we trust less, differed from the projected form's by a median of 21%, and had the other sign for 6."}, "notes": ["The anisotropy is for 0 K, and includes the dipolar energy. We haven't tested the orbital moments against measurements.", "The remaining notes are on the crystal's structure and ground state.", "r²SCAN can give a metal moments that are too large, or that the real one lacks, and can choose the wrong order.", "r²SCAN's large moments on Mn made several metals' volumes over 5% too large in our tests."], "structure": {"cell": {"a": 7.607, "c": 3.874}, "sites": [["Y", "2a", 0, 0, 0], ["Mn", "8i", 0.1547, 0.588, 0], ["Si", "4f", 0.2873, 0.2873, 0]], "relaxed_in": "r²SCAN", "starting_structure": "a guess, made by putting other elements into another crystal's structure, and relaxing or resizing it with learned potentials"}, "values": {"anisotropy_constant_MJ_per_m3": -0.61, "anisotropy_energy_meV_per_magnetic_atom": -0.11, "easy_plane_at_right_angles_to": "c", "direction_is_clear_of_the_k_point_error": true, "orbital_moments_μB": {"spins along c": {"Y": -0.004, "Mn": 0.011}, "spins along a": {"Y": -0.005, "Mn": 0.01}}}, "ground_state": {"method": "r²SCAN", "program": "dft", "energy_above_hull_meV_per_atom": 0, "magnetic_order": "antiferromagnetic"}, "notes_on_the_results": {"notes": ["In the calculated order, spins are parallel out to 2.71 Å, and opposed in all of the Mn–Mn pairs at 2.72 Å and in none at 2.77 Å. The real crystal's pattern can be another.", "Spin–orbit coupling is added to the collinear state by second variation. In r²SCAN the spin moments within atomic spheres are Y ±0.14, Mn ±3.44 μB.", "The spins lie in the plane at right angles to c. Along c they cost 0.107 meV per magnetic atom more, so K = −0.61 MJ/m³, to within about 0.01 from the k-points and how they are summed.", "In meV per magnetic atom, the energy along a less that along c is made of −0.041 from spin–orbit coupling in second variation with smearing, −0.003 from removing the smearing and −0.063 from the dipolar fields between the atoms (without a sample's shape). Half the change in each element's spin–orbit energy is Y −0.008, Mn −0.029, Si −0.003. That splits what two elements cause together equally between them, and would add up to the first part if second order were exact.", "Orbital moments are means over a site's atoms, projected on orthogonalised (Löwdin) atomic orbitals, in second variation, and positive where parallel to the atom's spin.", "The dipolar part is summed over the spin density of the run without spin–orbit coupling. It leaves out each atom's field on itself, taking an atom to be all the points that lie nearest to it.", "In its projected form, r²SCAN sees the spin density only along the direction that is being tested, so a tilt of the spins away from that direction has no exchange field. Symmetry lets the spins cant when they lie along some of these directions. The projected form leaves out the energy of that canting, which can exceed the whole anisotropy, and reverse its sign.", "The finest k-mesh has 2,000 points. The directions' energies are summed on it by tetrahedra, which have no smearing but converge more slowly with the k-mesh. The density, the spin and orbital moments and the elements' shares have a Gaussian smearing of 0.1 eV. The PAW data and the cutoff, of 528 eV, are the defaults of the DFT code."]}, "run_times": {"this_property": ["r²SCAN single point (14 atoms, 250 k-points, spin-polarised): 25 s on 8 vCPUs (Intel Xeon).", "NumPy and SciPy, dipolar sum over the spin density: 6 s on 8 vCPUs (Intel Xeon).", "r²SCAN single point with force-theorem magnetic anisotropy, continued from the converged state (14 atoms, 250 k-points, 2,000-point k-mesh for the non-self-consistent bands, spin-polarised): 4.4 min on 8 vCPUs (Intel Xeon).", "Together these used 40 vCPU-minutes."]}}